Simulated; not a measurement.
{"property": "local vibrational modes of a defect", "host": "diamond", "formula": "C", "defect": "Al on a site of C paired with B on a site of C", "symbol": "Al_C–B_C", "charge": "+1", "space_group_of_the_host": "Fd-3m", "series": ["Local modes of B on a site of C paired with another defect, in diamond", "Local modes of Al_C–B_C in diamond, by charge", "Local modes of Al_C–B_C(+1) across hosts"], "method": "Every value is calculated by DFT, and not measured, in the plane-wave PAW program VASP 6.6.1, and is in the meta-GGA r²SCAN unless it's under another method's name. The cell has 96 sites, on the lattice of r²SCAN in our DFT code, with one mean-value k-point, a cutoff of 500 eV and the PAW files Al, B_GW and C_GW_new. Its charge has a uniform background, and its forces no correction for that. Each run began with a rough one in PBEsol, from neutral atoms, whose mismatch in charge can set off a BRMIX warning there. The form and spin that it starts from were the lowest at this charge in HSE06, in a search of many sites, shapes and spins in our DFT code, on an earlier build, in which this charge is stable for some Fermi levels. That leaves out states whose carrier spreads into the host's bands. Such a search misses a lower form in about 4% of cases. r²SCAN relaxed that start, and moved the light atom (B#1) by ±0.02 Å along three axes. The other force constants began as the perfect supercell's in r²SCAN, with guessed springs for new bonds. Those that a local mode needs were then calculated, by further moves along it, until at least 95% of it lay along calculated moves. That analysis is by our own code. To compare methods, the screened hybrid HSE06 and the GGAs PBEsol and RPBE were each set to relax the defect in that cell, and to move it there along the highest of those modes, up to three (only the highest of a degenerate set), allowing for a small change in their shape. All keep that one lattice. Each method's own would change its values. There is no dispersion term, spin–orbit coupling, temperature or zero-point expansion of the lattice.", "lab_check": "For modes of heavier atoms, r²SCAN passed a check against 45 measured lines in semiconductors, with none in an oxide. It found no mode for one. Its harmonic values of the rest were 2.0% off on average and 9% at worst, and its changes between defects in one host were 8% off, with the right sign in 269 of the 270 that were over 3%. HSE06 was about 2% off, and PBEsol and RPBE 3 to 4% too low. Over both H and heavier atoms, 45 isotope shifts were 4.6% off. Most of the measured lines were read in abstracts, reviews and tables, and no mode in a gap of the host's bands was among them.", "known_error": "In 95 defects in oxides, nitrides and other crystals with wide gaps, a cell of about twice this size changed local modes by 0.5% on average and 2.6% at most, but for one that relaxed otherwise. A 2×2×2 k-mesh changed those of about 120 defects by 0.2% on average and 3% at most. Harder PAW files at 950 eV changed 115 defects' modes by 0.5% on average and 7% at most. Moving every atom changed three defects' by at most 0.2%. A mode near a band's edge can count as local in one cell and not in another, and one can be missed if it's weakly localised, above all in a gap, or if it lies mostly on a displaced neighbour. Under 1,000 cm⁻¹ HSE06's values, which come from its forces, are now and then rough. ", "definitions": "A local mode here lies outside the perfect crystal's phonon bands (over 1% above their top, or in a gap and 2.5% clear of them), and has at least 30% of its kinetic energy on the light atoms and their neighbours. The defect's other atoms may have modes of their own, which are given apart, and only where they were calculated and lie over 2% above the bands. The point group is that of the atoms within about 3 Å of the defect, to 0.05 Å. Modes that it makes degenerate are given as one, at their mean, since the cell's shape and its k-points can split them, and can lower the point group too. Wavenumbers are harmonic unless they're called anharmonic, and are for each element's commonest isotope. Whether a mode shows in infrared absorption or Raman scattering isn't calculated. A light atom's force constants and own wavenumbers are with every other atom held, along its three principal axes, and aren't lines of a spectrum. Its quartiles are those of the wavenumbers among which its kinetic energy along that axis is shared once all atoms move. Inside the host's bands these are rough, since they rest mostly on the perfect crystal's force constants, and are no sharp lines. A small v is a vacancy.", "notes": ["In the search this charge was stable over less than 0.15 eV of Fermi levels in HSE06 and not stable in r²SCAN, so it may not occur in equilibrium."], "structure_in_r²SCAN": {"shape": "One Al lies on a 4-fold site of C, with 3 C at 1.79 to 1.83 Å and 1 B at 1.90 Å. One B lies 0.53 Å from a 4-fold site of C, with 3 C at 1.52 Å and 1 Al at 1.90 Å. Those two atoms are 1.90 Å apart.", "point_group": "within 0.15 Å of C3v", "atoms_Å": {"B#1": "0.000 0.000 0.000", "C#2": "0.607 1.253 -0.605", "C#3": "-1.251 -0.610 -0.608", "C#4": "0.610 -0.606 1.253", "Al#5": "-1.085 1.099 1.104", "C#6": "-0.153 2.223 2.211"}, "largest_force_left_eV/Å": 0.009}, "electrons_in_r²SCAN": {"net_spin_μB": 1, "moments_in_the_atoms'_spheres_μB": {"C#6": 0.19}, "least_gap_within_one_spin_at_the_k_point_eV": 0.51, "energies_of_other_net_spins_above_it_unrelaxed_eV": {"3 μB": 2.15}}, "top_of_the_host's_phonon_bands_in_r²SCAN": "1349 cm⁻¹, from the force constants of a perfect cell of 216 sites.", "local_modes": [{"r²SCAN_wavenumber_cm⁻¹": 1374, "degeneracy": 1, "lies": "2% above the host's phonon bands", "shares_of_its_kinetic_energy": {"B#1": 0.28, "C#3": 0.26, "C#2": 0.13, "C#4": 0.04}, "moves_for_a_longest_of_1": {"B#1": "0.80 0.55 0.26", "C#2": "-0.32 -0.56 0.10", "C#3": "-0.83 -0.29 -0.25", "C#4": "-0.22 -0.02 -0.26"}, "changes_of_bonds_with_those_moves": {"B#1–C#2": -1.29, "B#1–C#3": 1.88, "B#1–C#4": -0.61}, "direction_of_B#1's_move": "18° from a ⟨110⟩ direction", "isotopes_in_r²SCAN": [{"change": "¹⁰B in place of ¹¹B at B#1", "wavenumber_cm⁻¹": 1395, "shift_cm⁻¹": 21.3}], "by_method_cm⁻¹": {"r²SCAN": 1374, "HSE06": 1390, "PBEsol": 1354, "RPBE": 1363}, "methods'_range_as_%_of_their_mean": 2.7}, {"r²SCAN_wavenumber_cm⁻¹": 1363, "degeneracy": 1, "lies": "1% above the host's phonon bands", "shares_of_its_kinetic_energy": {"B#1": 0.28, "C#4": 0.24, "C#2": 0.17}, "moves_for_a_longest_of_1": {"B#1": "-0.17 0.61 -0.78", "C#2": "-0.16 -0.67 0.29", "C#3": "0.20 -0.04 0.16", "C#4": "0.25 -0.30 0.81", "Al#5": "0.00 0.04 -0.04", "C#6": "-0.01 0.05 -0.05"}, "changes_of_bonds_with_those_moves": {"B#1–C#2": -1.48, "B#1–C#3": -0.41, "B#1–C#4": 1.84}, "direction_of_B#1's_move": "12° from a ⟨110⟩ direction", "isotopes_in_r²SCAN": [{"change": "¹⁰B in place of ¹¹B at B#1", "wavenumber_cm⁻¹": 1384, "shift_cm⁻¹": 20.9}], "by_method_cm⁻¹": {"r²SCAN": 1363, "HSE06": 1379, "PBEsol": 1345, "RPBE": 1354}, "methods'_range_as_%_of_their_mean": 2.5}], "light_atoms_in_r²SCAN": [{"atom": "B#1", "neighbours_Å": {"C#2": 1.518, "C#3": 1.518, "C#4": 1.52, "Al#5": 1.898}, "principal_axes": [{"axis": "0.80 0.49 0.34", "force_constant_eV/Å²": 42.3, "own_wavenumber_cm⁻¹": 1022, "quartiles_cm⁻¹": [590, 970, 1370]}, {"axis": "-0.09 0.66 -0.75", "force_constant_eV/Å²": 41.4, "own_wavenumber_cm⁻¹": 1011, "quartiles_cm⁻¹": [590, 940, 1360]}, {"axis": "0.59 -0.57 -0.57", "force_constant_eV/Å²": 31.4, "own_wavenumber_cm⁻¹": 881, "quartiles_cm⁻¹": [860, 940, 960]}]}], "bonds_by_method_Å": {"mean from B#1 to C#2, C#3 and C#4": {"r²SCAN": 1.519, "HSE06": 1.523, "PBEsol": 1.523, "RPBE": 1.522}}, "host_crystal": {"primitive_cell_Å": ["0.0000 1.7799 -1.7799", "-1.7799 -1.7799 0.0000", "0.0000 1.7799 1.7799"], "supercell_matrices": {"96 sites": [[2, 4, 4], [0, 4, 1], [-2, 0, 3]]}}, "run_times": ["r²SCAN relaxation, force constants and local modes, in VASP, in the small cell (96 atoms): 2,663 s on 16 vCPUs (AMD EPYC).", "HSE06 relaxation and displacements, in VASP, in the small cell (96 atoms): 1,452 s on 32 vCPUs (AMD EPYC).", "PBEsol relaxation and displacements, in VASP, in the small cell (96 atoms): 481 s on 16 vCPUs (Intel Xeon).", "RPBE relaxation and displacements, in VASP, in the small cell (96 atoms): 557 s on 16 vCPUs (AMD EPYC).", "r²SCAN single point at another spin, in VASP, in the small cell (96 atoms): 96 s on 16 vCPUs (Intel Xeon)."]}